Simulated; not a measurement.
{"formula": "La2Ni2Zn", "space_group": "Cmmm", "property": "plasma frequency and Fermi velocity", "method": {"name": "r²SCAN", "program": "The DFT code and BoltzTraP2 26.3.1", "known_error": "In our tests on 28 metals, its plasma frequencies missed the measured ones by 13% in the median and were mostly too high, most of all in the magnets Fe and FeSn, at 1.7 and 2.6 times the measured."}, "notes": ["BoltzTraP2 interpolated the bands from 822 irreducible k-points. The sums over the Fermi surface are at 300 K, without spin–orbit coupling. The plasma frequency is Drude's, unscreened. All electrons are taken to have one mean free path λ, which isn't calculated. Correlations that make electrons heavier are left out."], "structure": {"cell": {"a": 3.995, "b": 13.82, "c": 3.876}, "sites": [["La", "4i", 0, 0.1309, 0], ["Ni", "4j", 0, 0.3034, 0.5], ["Zn", "2c", 0.5, 0, 0.5]], "relaxed_in": "r²SCAN", "starting_structure": "a guess, made by putting other elements into another crystal's structure, and relaxing or resizing it with learned potentials"}, "values": {"plasma_frequency_eV": 3.82, "rms_fermi_velocity_1e5_m_per_s": 3.88, "resistivity_times_mean_free_path_1e-16_ohm_m2": 14.1, "lowest_plasma_frequency_eV": 2.9, "highest_plasma_frequency_eV": 4.22, "resistivity_times_mean_free_path_along_best_axis_1e-16_ohm_m2": 12.0, "resistivity_times_mean_free_path_along_worst_axis_1e-16_ohm_m2": 20.1}, "ground_state": {"method": "r²SCAN", "program": "dft", "energy_above_hull_meV_per_atom": 7, "magnetic_order": "none"}, "notes_on_the_results": {"notes": ["The plasma frequency is 4.22 eV along c, 4.18 along a and 2.90 along b, with a root mean square of 3.82. On their own k-mesh, these sums have 0.79 states per eV and atom at the Fermi level.", "The resistivity times λ is 12.0 × 10⁻¹⁶ Ω m² along c, 12.5 along a and 20.1 along b, with a harmonic mean of 14.1."]}, "run_times": {"this_property": ["r²SCAN single point with band energies, 4 runs (5 atoms, 400 k-points): from 11 s (bands at 335 k-points) to 19 s (bands at 320 k-points) on 4 vCPUs, summing to 66 s.", "r²SCAN single point with band energies (5 atoms, 400 k-points, bands at 822 k-points): 10 s on 16 vCPUs (AMD EPYC).", "BoltzTraP2, band interpolation and Boltzmann transport, 3 runs (5 atoms, 5 bands): from 4 s (132 irreducible k-points) to 6 s (822 irreducible k-points) on 4 vCPUs (Intel Xeon), summing to 14 s.", "Together these used 8.0 vCPU-minutes."]}}